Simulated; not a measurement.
{"property": "how strain changes a point defect's energies", "host": "wurtzite GaN", "formula": "GaN", "defect": "S on a site of N paired with a vacancy of Ga", "symbol": "S_N–v_Ga", "method": "Plane-wave PAW DFT, in a supercell of 300 sites with one k-point at Γ, Gaussian smearing of 0.01 eV and no symmetry, at 0 K and without vibrations, dispersion or spin–orbit coupling. Each charge starts from its own lowest site, structure and spin, which a search of many sites, rebonded shapes and random moves had found in r²SCAN and HSE06, without strain and with an older build. HSE06 relaxed the atoms to 0.005 eV/Å without strain, and to 0.01 at each strain of the series. DD-r²SCAN and r²SCAN each moved the atoms again, without strain. Each method has its own lattice and elastic constants, and its cutoff's middle is 510 eV in HSE06, 570 eV in DD-r²SCAN and 570 eV in r²SCAN. DD-r²SCAN is a dielectric-dependent global hybrid on r²SCAN, whose 18.4% of exact exchange is the inverse of r²SCAN's optical permittivity. G₀W₀ gives only the slope of the host's gap, on r²SCAN's orbitals and lattice and among 6×6×2 k-points, and warned that its gap or screening isn't converged. Each relaxed cell was searched for lower electronic states, with an open shell's net spin held. A strained one starts from the unstrained structure and magnetic order, so another form may come lower under strain. Dipoles come from the stress less the perfect supercell's, averaged over the defect's own symmetry. Charged formation energies have Kumagai and Oba's correction, with r²SCAN's static permittivity and its slope in the strain. Their dipoles take the band edge's own slope, in place of the program's estimated offset.", "known_error": "Against measurements, and as a share of their mean size, HSE06 missed the volumes of 12 dopants in Si, Ge, GaAs and diamond by 20% on average, the pressure shifts of 16 levels in Si, Ge, GaAs and InP by 19%, and the traceless dipoles of 6 defects in Si and diamond by 26%, with every clear sign right. Most of those levels' shifts are largely the band's own. No other host was checked, and so no oxide or nitride.", "definitions": "Strain and stress are positive in tension. The conventional cell's a lies along x and its b in the plane of x and y, and tensors are listed as xx, yy, zz, yz, xz and xy. The elastic dipole is minus the formation energy's slope in the strain, with the atoms' chemical potentials fixed. The relaxation volume is that energy's slope in the pressure, where 1 Å³ is 6.24 meV/GPa. It's the crystal's change of volume at a fixed number of sites. An atom's listed neighbours are only its nearest, and may leave out bonds that are over about a tenth longer. So these volumes and the series leave out the new site that a vacancy's atom may take elsewhere, which its formation volume and enthalpy would include. A charged defect's values depend on where its electrons go, and have the Fermi level tied to the valence band's top unless they name the conduction band. Where a strain splits either edge, dipoles and slopes take its mean, while the series takes the highest valence state and the lowest conduction one. Under biaxial strain the crystal is a film on the named plane with a free face, and under uniaxial stress a bar along the named direction with free sides, both by linear elasticity. Slopes are for the printed orientation under each equivalent plane or direction. The series takes at each sign the one that lowers the energy most, as if the defect could turn. Each charge is oriented and turned by itself, so the difference of two charges' printed slopes needn't be a level's. The values hold only for the printed form and its copies under the host's symmetry. Any form on an unlike site or along an unlike bond (basal instead of along c, or the reverse) wasn't strained, though it can lie close in energy and have slopes of the other sign.", "notes": ["At the charge +1: Another spin lay close in the search, so the spin is uncertain.", "By the search it can also take the charge -2, at which it wasn't strained."], "host_crystal": {"space_group": "P6_3mc", "a_b_c_Å": {"HSE06": [3.185, 3.185, 5.178], "DD-r²SCAN": [3.171, 3.171, 5.157], "r²SCAN": [3.184, 3.184, 5.184]}, "volume_per_atom_Å3": {"HSE06": 11.37, "DD-r²SCAN": 11.23, "r²SCAN": 11.38}, "bulk_modulus_GPa": {"HSE06": 199, "DD-r²SCAN": 209, "r²SCAN": 196}, "elastic_constants_in_HSE06_GPa": {"C11": 368, "C12": 134, "C13": 96, "C33": 402, "C44": 101, "C66": 117}, "band_gap_eV": {"HSE06": 3.22, "DD-r²SCAN": 3.81, "r²SCAN": 2.37}, "gap_under_pressure_meV_per_GPa": {"HSE06": 38.6, "DD-r²SCAN": 37.6, "r²SCAN": 35.7, "G₀W₀": 46.2}, "dipole_to_add_per_unit_charge_for_the_conduction_band_in_HSE06_eV": [5.9, 5.9, 11.2, 0.0, 0.0, 0.0]}, "states": [{"charge": 1, "net_spin_μB": 3, "structure_in_HSE06": {"point_group_within_0.04_Å": "3m", "in_words": "One S has 3 Ga at 2.29 Å, and lies 0.48 Å from a site of N, which in the perfect crystal has 4 neighbours at a mean 1.95 Å. A site of Ga, which in the perfect crystal has 4 neighbours at a mean 1.95 Å, is empty, with 1 S at 1.48 Å and 3 N at 2.23 Å from its middle. The largest moments, in μB, are 0.75 on N, 0.75 on N, 0.75 on N and 0.12 on S.", "nearest_atoms_Å": ["S 0.00 0.00 0.74", "N 1.83 1.05 -1.45", "N -1.83 1.05 -1.45", "N 0.00 -2.11 -1.45", "Ga -1.73 1.00 1.87", "Ga 0.00 -2.00 1.87", "Ga 1.73 1.00 1.87"]}, "Bader_charges_and_volumes_in_HSE06": "S -0.97 e and 23.2 Å³; the perfect host's Ga +1.69 e and 9.1 Å³; the perfect host's N -1.69 e and 13.7 Å³", "elastic_dipole_eV": {"HSE06": [16.2, 16.2, 6.8, 0.0, 0.0, 0.0], "DD-r²SCAN": [16.7, 16.7, 7.1, 0.0, 0.0, 0.0], "r²SCAN": [15.4, 15.4, 5.7, 0.0, 0.0, 0.0]}, "relaxation_volume_Å3": {"HSE06": 10.5, "DD-r²SCAN": 10.3, "r²SCAN": 9.9}, "relaxation_volume_with_the_Fermi_level_at_the_conduction_band_Å3": {"HSE06": 16.7, "DD-r²SCAN": 16.4, "r²SCAN": 15.6}, "slopes_of_the_formation_energy": {"meV_per_%_of_biaxial_strain": {"(0 0 1)": {"HSE06": -291, "DD-r²SCAN": -299, "r²SCAN": -281}}, "meV_per_%_of_strain_under_uniaxial_stress": {"[1 0 0], [1 1 0], [0 1 0]": {"HSE06": -99, "DD-r²SCAN": -101, "r²SCAN": -95}}}}, {"charge": 0, "net_spin_μB": 2, "structure_in_HSE06": {"point_group_within_0.04_Å": "1", "in_words": "One S has 3 Ga at 2.25 to 2.29 Å, and lies 0.43 Å from a site of N, which in the perfect crystal has 4 neighbours at a mean 1.95 Å. A site of Ga, which in the perfect crystal has 4 neighbours at a mean 1.95 Å, is empty, with 1 S at 1.52 Å and 3 N at 2.10 to 2.24 Å from its middle. The largest moments, in μB, are 0.74 on N and 0.74 on N.", "nearest_atoms_Å": ["S 0.61 -0.38 -0.24", "N -0.62 2.37 -0.44", "N -2.43 -0.68 -0.50", "N -0.60 0.37 2.48", "Ga 0.97 -2.53 0.30", "Ga 2.66 0.47 0.30", "Ga 0.94 -0.52 -2.51"]}, "Bader_charges_and_volumes_in_HSE06": "S -0.97 e and 22.6 Å³", "elastic_dipole_eV": {"HSE06": [9.2, 13.5, 12.4, -1.2, 2.4, 0.1], "DD-r²SCAN": [9.5, 13.9, 12.7, -1.2, 2.5, 0.0], "r²SCAN": [8.9, 12.5, 11.5, -1.0, 2.2, -0.4]}, "relaxation_volume_Å3": {"HSE06": 9.4, "DD-r²SCAN": 9.2, "r²SCAN": 9.0}, "slopes_of_the_formation_energy": {"meV_per_%_of_biaxial_strain": {"(0 0 1)": {"HSE06": -168, "DD-r²SCAN": -172, "r²SCAN": -160}}, "meV_per_%_of_strain_under_uniaxial_stress": {"[1 0 0]": {"HSE06": -28, "DD-r²SCAN": -29, "r²SCAN": -31}, "[1 1 0]": {"HSE06": -72, "DD-r²SCAN": -72, "r²SCAN": -61}, "[0 1 0]": {"HSE06": -71, "DD-r²SCAN": -73, "r²SCAN": -71}}}}, {"charge": -1, "net_spin_μB": 1, "structure_in_HSE06": {"point_group_within_0.04_Å": "1", "in_words": "One S has 3 Ga at 2.24 to 2.27 Å, and lies 0.40 Å from a site of N, which in the perfect crystal has 4 neighbours at a mean 1.95 Å. A site of Ga, which in the perfect crystal has 4 neighbours at a mean 1.95 Å, is empty, with 1 S at 1.54 Å and 3 N at 2.14 to 2.23 Å from its middle. The largest moments, in μB, are 0.75 on N.", "nearest_atoms_Å": ["S 0.62 -0.38 -0.27", "N -0.63 2.40 -0.45", "N -0.62 0.36 2.43", "N -2.44 -0.68 -0.48", "Ga 0.96 -2.51 0.33", "Ga 0.94 -0.53 -2.49", "Ga 2.64 0.47 0.33"]}, "Bader_charges_and_volumes_in_HSE06": "S -0.96 e and 22.2 Å³", "elastic_dipole_eV": {"HSE06": [7.4, 11.3, 15.8, -1.1, 1.3, 0.3], "DD-r²SCAN": [7.6, 11.6, 16.3, -1.1, 1.3, 0.2], "r²SCAN": [6.7, 10.0, 15.2, -1.1, 1.2, -0.1]}, "relaxation_volume_Å3": {"HSE06": 9.3, "DD-r²SCAN": 9.1, "r²SCAN": 8.7}, "relaxation_volume_with_the_Fermi_level_at_the_conduction_band_Å3": {"HSE06": 3.1, "DD-r²SCAN": 3.1, "r²SCAN": 3.0}, "slopes_of_the_formation_energy": {"meV_per_%_of_biaxial_strain": {"(0 0 1)": {"HSE06": -112, "DD-r²SCAN": -113, "r²SCAN": -96}}, "meV_per_%_of_strain_under_uniaxial_stress": {"[1 0 0]": {"HSE06": -12, "DD-r²SCAN": -11, "r²SCAN": -10}, "[1 1 0]": {"HSE06": -54, "DD-r²SCAN": -54, "r²SCAN": -43}, "[0 1 0]": {"HSE06": -47, "DD-r²SCAN": -48, "r²SCAN": -44}}}}], "levels": [{"transition": "(+1/0)", "notes": ["These charges' lowest forms are different centres, on unlike sites, along unlike axes or with their parts exchanged. So this level and its shifts hold only if the defect can move from one to the other."], "above_the_valence_band_eV": {"HSE06": 1.15, "DD-r²SCAN": 1.45, "r²SCAN": 0.64}, "growth_of_its_distance_from_the_valence_band_meV_per_GPa": {"HSE06": -7, "DD-r²SCAN": -7, "r²SCAN": -6}, "growth_of_its_distance_from_the_conduction_band_meV_per_GPa": {"HSE06": 45, "DD-r²SCAN": 44, "r²SCAN": 42}}, {"transition": "(0/-1)", "above_the_valence_band_eV": {"HSE06": 1.52, "DD-r²SCAN": 1.82, "r²SCAN": 1.03}, "growth_of_its_distance_from_the_valence_band_meV_per_GPa": {"HSE06": -1, "DD-r²SCAN": -1, "r²SCAN": -2}, "growth_of_its_distance_from_the_conduction_band_meV_per_GPa": {"HSE06": 39, "DD-r²SCAN": 39, "r²SCAN": 37}}], "agreement_of_the_methods": "Each of the defect's volumes and slopes has 3 methods. Of the 18 that aren't close to zero, they agree on every sign, and their range is a median 7% of the largest size. They agree on the order of the charges' volumes.", "series_in_HSE06": {"hydrostatic_pressure": {"volume_change_%": [-1.5, 0.0, 1.5], "pressure_GPa": [3.09, 0.0, -2.88], "band_gap_eV": [3.341, 3.225, 3.11], "charge_+1": {"change_in_formation_energy_meV": [189, 0, -200], "the_same_at_the_conduction_band_meV": [305, 0, -315], "mean_distance_from_S_to_its_3_nearest_Ga_Å": [2.291, 2.295, 2.3], "mean_distance_from_an_empty_site_of_Ga_to_its_neighbours_Å": [2.007, 2.039, 2.071]}, "charge_0": {"change_in_formation_energy_meV": [169, 0, -181], "mean_distance_from_S_to_its_3_nearest_Ga_Å": [2.267, 2.273, 2.279], "mean_distance_from_an_empty_site_of_Ga_to_its_neighbours_Å": [1.991, 2.022, 2.053]}, "charge_-1": {"change_in_formation_energy_meV": [166, 0, -179], "mean_distance_from_S_to_its_3_nearest_Ga_Å": [2.248, 2.255, 2.262], "mean_distance_from_an_empty_site_of_Ga_to_its_neighbours_Å": [1.991, 2.022, 2.054]}, "(+1/0)_between_different_centres_above_the_valence_band_eV": [1.133, 1.152, 1.172], "(0/-1)_above_the_valence_band_eV": [1.521, 1.524, 1.526]}, "biaxial_strain_on_(0 0 1)": {"strain_%": [-2.0, -1.0, 0.0, 1.0, 2.0], "stress_GPa": [-9.77, -4.71, 0.0, 4.37, 8.4], "volume_change_per_unit_strain": 1.52, "band_gap_eV": [3.321, 3.282, 3.225, 3.094, 2.944], "rise_of_the_valence_top_beyond_its_mean_slope_meV": [15, 4, 0, 62, 137], "charge_+1": {"change_in_formation_energy_meV": [525, 277, 0, -244, -501], "the_same_at_the_conduction_band_meV": [621, 334, 0, -375, -782], "mean_distance_from_S_to_its_3_nearest_Ga_Å": [2.278, 2.286, 2.295, 2.306, 2.317], "mean_distance_from_an_empty_site_of_Ga_to_its_neighbours_Å": [1.97, 2.004, 2.039, 2.074, 2.108]}, "charge_0": {"change_in_formation_energy_meV": [285, 155, 0, -179, -380], "mean_distance_from_S_to_its_3_nearest_Ga_Å": [2.262, 2.267, 2.273, 2.278, 2.284], "mean_distance_from_an_empty_site_of_Ga_to_its_neighbours_Å": [1.968, 1.994, 2.022, 2.051, 2.08]}, "charge_-1": {"change_in_formation_energy_meV": [147, 92, 0, -188, -417], "mean_distance_from_S_to_its_3_nearest_Ga_Å": [2.244, 2.25, 2.255, 2.261, 2.268], "mean_distance_from_an_empty_site_of_Ga_to_its_neighbours_Å": [1.953, 1.987, 2.022, 2.059, 2.097]}, "(+1/0)_between_different_centres_above_the_valence_band_eV": [0.913, 1.03, 1.152, 1.217, 1.274], "(0/-1)_above_the_valence_band_eV": [1.385, 1.461, 1.524, 1.515, 1.486]}, "uniaxial_stress_along_[1 0 0]_unless_another_is_named": {"strain_%": [-1.0, 0.0, 1.0], "stress_GPa": [-3.15, 0.0, 3.02], "volume_change_per_unit_strain": 0.52, "band_gap_eV": [3.206, 3.225, 3.166], "rise_of_the_valence_top_beyond_its_mean_slope_meV": [39, 0, 36], "charge_+1": {"change_in_formation_energy_meV": [131, 0, -69], "the_same_at_the_conduction_band_meV": [112, 0, -128], "mean_distance_from_S_to_its_3_nearest_Ga_Å": [2.292, 2.295, 2.299], "mean_distance_from_an_empty_site_of_Ga_to_its_neighbours_Å": [2.028, 2.039, 2.051]}, "charge_0": {"direction": ["[1 0 0]", null, "[1 1 0]"], "change_in_formation_energy_meV": [22, 0, -78], "mean_distance_from_S_to_its_3_nearest_Ga_Å": [2.273, 2.273, 2.277], "mean_distance_from_an_empty_site_of_Ga_to_its_neighbours_Å": [2.011, 2.022, 2.033]}, "charge_-1": {"direction": ["[1 0 0]", null, "[1 1 0]"], "change_in_formation_energy_meV": [-34, 0, -96], "mean_distance_from_S_to_its_3_nearest_Ga_Å": [2.256, 2.255, 2.259], "mean_distance_from_an_empty_site_of_Ga_to_its_neighbours_Å": [2.008, 2.022, 2.036]}, "(+1/0)_between_different_centres_above_the_valence_band_eV": [1.043, 1.152, 1.143], "(0/-1)_above_the_valence_band_eV": [1.468, 1.524, 1.506]}}, "run_times": ["HSE06 relaxation and search for lower states of the perfect supercell, in the DFT code (300 atoms): 44 s on one H100.", "HSE06 relaxation and search for lower states, in the DFT code, 3 runs (299 atoms): 57 to 62 s each on one H100.", "HSE06 relaxations and searches for lower states under strain of the perfect supercell, in the DFT code, 4 runs (300 atoms): 83 to 145 s each on one H200.", "HSE06 relaxations and searches for lower states under strain, in the DFT code, 3 runs (299 atoms): 324 to 354 s each on one H100.", "DD-r²SCAN relaxation and search for lower states of the perfect supercell, in the DFT code (300 atoms): 58 s on one H200.", "DD-r²SCAN relaxation and search for lower states, in the DFT code, 3 runs (299 atoms): 66 to 94 s each on one H100.", "r²SCAN relaxation and search for lower states of the perfect supercell, in the DFT code (300 atoms): 103 s on 32 vCPUs (AMD EPYC).", "r²SCAN relaxation and search for lower states, in the DFT code, 3 runs (299 atoms): 304 to 380 s each on 32 vCPUs (AMD EPYC 9755, Intel Xeon 6975P-C)."]}